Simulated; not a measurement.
{"material": "perovskite SrTiO₃ with 1 Ti vacancy and 2 O vacancies in 8 formula units, in the lowest arrangement found, stress-free", "wanted": "its energy against competing phases", "series": ["perovskite SrTiO₃ with n times 1 Ti vacancy and 2 O vacancies, in the lowest arrangement found, stress-free: the share changes", "perovskite ATiO₃ with 1 Ti vacancy and 2 O vacancies in 8 formula units, in the lowest arrangement found, stress-free: A changes", "perovskite SrMO₃ with 1 M vacancy and 2 O vacancies in 8 formula units, in the lowest arrangement found, stress-free: M changes"], "method": "Plane-wave PAW DFT in VASP 6.6.1 (a patched build, r10), at 0 K and without spin, in a neutral periodic cell, Sr₈Ti₇O₂₂. It has a cutoff of 600 eV, mostly the GW potentials, a correction for Pulay stress, and 8 k-points, moved a quarter of a step off Γ. The learned potential PET-MAD relaxed all 21 distinct arrangements of the added and missing atoms. It then searched for distortions from 195 shaken starts, and PBEsol relaxed its lowest minimum. The arrangements had two searches, of which the second and longer favoured symmetric ones, and replaced the first only if PBEsol put it 3 meV per formula unit lower. Each functional relaxed the atoms and the lattice itself, and went on downhill wherever a vibration at Γ was unstable, alone or with a strain, whose stiffness was taken from the learned potential. So only distortions with this cell's period were tried. Each other phase has its own search and relaxations, in a cell and on a k-mesh of its own. HSE06's energies are for the r²SCAN+rVV10 structures, as PBEsol's on a fine k-mesh plus the hybrid's change from it on a coarse one.", "definitions": "A formula unit is that of the undoped host, SrTiO₃, with its share of any added or missing atoms. Energies have no zero-point or thermal part, and no surfaces. A cell's framework is the bonds of the cations on Ti's sites, up to 1.3 times each one's mean length. The cell counts as its phase while it keeps most of the ideal framework's bonds, gains few others, and keeps roughly its shape, so it may be tilted, distorted, or rebuilt around a dopant. Coordinations are Hoppe's effective ones. Other compounds of these elements, which weren't tried, may lie lower.", "known_errors": ["These energies have no check against measurements for such oxides.", "In four cases, finer k-meshes moved these energies by up to 1.5 meV per formula unit (6% of that difference), and HSE06's by up to 4 meV (1% of that one).", "A doped cell is one arrangement, and not an average over them. So the arrangement, and the cell's shape, can decide the sign of a change, and of a trend with the share.", "The learned potential slightly favours polar forms. Of the first 135 cells that were searched again from another seed, two ended lower, by 1 and 4 meV per formula unit. "], "a_formula_unit_could_split_into": {"perovskite SrTiO₃": 0.875, "rock-salt SrO": 0.125}, "its energy over the compounds into which it could split, in meV per formula unit": {"r²SCAN+rVV10": 370.6, "PBEsol": 318.9, "LDA": 361.6, "HSE06": 318.7, "methods_agree_on_the_sign": "yes"}, "each_phase_in_r²SCAN+rVV10": {"perovskite": {"space_group": "P1", "a_b_c_A": [3.87, 3.944, 3.873], "volume_per_formula_unit_A3": 59.1, "mean_bond_A_and_coordination": {"Sr": [2.722, 10.3], "Ti": [1.924, 5.4]}, "framework's_bonds": {"ideal": 40, "lost": 0, "new": 0}, "largest_shift_from_an_ideal_site_A": 0.26, "HSE06_gap_eV": 3.28}, "perovskite SrTiO₃": {"space_group": "Cc", "a_b_c_A": [3.899, 3.899, 3.894], "volume_per_formula_unit_A3": 59.2, "mean_bond_A_and_coordination": {"Sr": [2.743, 11.7], "Ti": [1.949, 5.9]}, "framework's_bonds": {"ideal": 24, "lost": 0, "new": 0}, "largest_shift_from_an_ideal_site_A": 0.13, "HSE06_gap_eV": 3.49}, "rock-salt SrO": {"space_group": "Fm-3m", "a_b_c_A": [5.142, 5.142, 5.142], "volume_per_formula_unit_A3": 33.99, "mean_bond_A_and_coordination": {"Sr": [2.571, 6.0]}, "framework's_bonds": {"ideal": 48, "lost": 0, "new": 0}, "largest_shift_from_an_ideal_site_A": 0.0, "HSE06_gap_eV": 4.81}}, "run_times": ["a search with the learned potential PET-MAD, 3 runs (16 to 37 atoms): 47 to 586 s each on 16 vCPUs (AMD EPYC).", "a search with the learned potential PET-MAD (37 atoms): 777 s on 32 vCPUs (AMD EPYC).", "PBEsol relaxation in VASP, 2 runs (37 atoms): 175 to 264 s each on 32 vCPUs (Intel Xeon).", "PBEsol forces on displaced atoms in VASP, 11 runs (37 atoms): 1,108 to 2,335 s each on 32 vCPUs (AMD EPYC, Intel Xeon).", "r²SCAN+rVV10 relaxation in VASP, 2 runs (37 atoms): 826 to 1,311 s each on 32 vCPUs (AMD EPYC, Intel Xeon).", "PBEsol permittivity and Born charges by perturbation theory in VASP, 2 runs (37 atoms): 1,081 to 1,100 s each on 32 vCPUs (AMD EPYC).", "r²SCAN+rVV10 forces on displaced atoms in VASP, 9 runs (37 atoms): 664 to 1,583 s each on 32 vCPUs (AMD EPYC, Intel Xeon).", "r²SCAN+rVV10 relaxation under constant forces in VASP, 3 runs (37 atoms): 522 to 1,587 s each on 32 vCPUs (AMD EPYC, Intel Xeon).", "r²SCAN+rVV10 levels on a fine mesh in VASP (37 atoms): 848 s on 32 vCPUs (AMD EPYC).", "PBEsol relaxation under constant forces in VASP, 2 runs (37 atoms): 384 to 466 s each on 32 vCPUs (AMD EPYC).", "PBEsol levels on a fine mesh in VASP, 2 runs (37 atoms): 294 to 585 s each on 32 vCPUs (AMD EPYC, Intel Xeon).", "LDA relaxation in VASP (37 atoms): 480 s on 32 vCPUs (AMD EPYC).", "LDA forces on displaced atoms in VASP, 4 runs (37 atoms): 346 to 1,445 s each on 32 vCPUs (AMD EPYC).", "LDA permittivity and Born charges by perturbation theory in VASP (37 atoms): 1,548 s on 32 vCPUs (AMD EPYC).", "LDA relaxation under constant forces in VASP, 2 runs (37 atoms): 403 to 530 s each on 32 vCPUs (AMD EPYC).", "LDA levels on a fine mesh in VASP (37 atoms): 512 s on 32 vCPUs (AMD EPYC).", "HSE06 single point in VASP, 3 runs (16 to 37 atoms): 338 to 857 s each on 32 vCPUs (AMD EPYC, Intel Xeon).", "dielectric-dependent hybrid single point in VASP (37 atoms): 1,074 s on 32 vCPUs (AMD EPYC).", "PBEsol relaxation in VASP, 4 runs (16 to 20 atoms): 122 to 316 s each on 16 vCPUs (AMD EPYC).", "PBEsol forces on displaced atoms in VASP, 3 runs (16 to 20 atoms): 356 to 1,289 s each on 16 vCPUs (AMD EPYC).", "r²SCAN+rVV10 relaxation in VASP, 3 runs (16 to 20 atoms): 293 to 1,237 s each on 16 vCPUs (AMD EPYC).", "PBEsol permittivity and Born charges by perturbation theory in VASP, 2 runs (16 to 20 atoms): 752 to 1,308 s each on 16 vCPUs (AMD EPYC).", "r²SCAN+rVV10 forces on displaced atoms in VASP, 4 runs (16 to 20 atoms): 593 to 888 s each on 16 vCPUs (AMD EPYC).", "LDA relaxation in VASP, 2 runs (16 to 20 atoms): 299 to 856 s each on 16 vCPUs (AMD EPYC).", "LDA forces on displaced atoms in VASP, 3 runs (16 to 20 atoms): 135 to 312 s each on 16 vCPUs (AMD EPYC, Intel Xeon).", "PBEsol levels on a fine mesh in VASP, 2 runs (16 to 20 atoms): 141 to 176 s each on 16 vCPUs (AMD EPYC, Intel Xeon)."]}